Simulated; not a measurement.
{"formula": "TlOsOCl4", "space_group": "C2/m", "property": "a calculation that gave no result", "of": {"calculation": "a fit to the energies of spin orders", "settings": {"transition": "Néel"}}, "method": {"name": "a fit to the energies of spin orders, for the crystal as relaxed in r²SCAN+rVV10", "program": "The DFT code for the ground state"}, "notes": ["The remaining notes are on the crystal's structure and ground state.", "The ground state's two gaps alone don't show whether spin–orbit coupling has inverted the bands.", "Without a U, the gap in r²SCAN+rVV10 of a compound with moments on an open d shell can be several times too narrow.", "The magnetic orders were compared without spin–orbit coupling, which is strong on Os, and can change which is lowest.", "r²SCAN+rVV10 can choose the wrong magnetic order, or give one to a crystal that really has none."], "caution": "The crystal's structure or ground state is in some doubt; see the notes after the results.", "structure": {"cell": {"a": 11.926, "b": 3.726, "c": 7.319, "beta": 108.94}, "sites": [["Tl", "2a", 0, 0, 0], ["Os", "2d", 0, 0.5, 0.5], ["O", "2c", 0, 0, 0.5], ["Cl", "4i", 0.3509, 0, 0.1975], ["Cl", "4i", 0.3588, 0, 0.6577]], "relaxed_in": "r²SCAN+rVV10", "starting_structure": "a guess, made by putting other elements into another crystal's structure, and relaxing or resizing it with learned potentials"}, "ground_state": {"method": "r²SCAN+rVV10", "program": "dft", "energy_above_hull_meV_per_atom": 0, "magnetic_order": "antiferromagnetic"}, "notes_on_the_results": {"notes": ["The calculation in r²SCAN+rVV10 gave no ordering temperature. The couplings were to be fitted to the energies of collinear orders. 14 runs were made, in cells of up to 28 atoms, of which 12 are left out, for moments that changed their sizes or directions. The k-meshes have 60 to 75 points. That leaves too few to fix the couplings, so there are no values. Spins that turn over or change size with their order don't follow a Heisenberg model.", "The remaining notes are on the crystal's structure and ground state.", "Against the structure on which the magnetic orders were first compared, the lowest one's relaxation strains the crystal by up to 1.2%."]}, "run_times": {"this_calculation": ["r²SCAN+rVV10 single point, 26 runs (spin-polarised): from 4 s (14 atoms, 60 k-points) to 36 s (28 atoms, 30 k-points) on 16 vCPUs, summing to 6.8 min."]}}